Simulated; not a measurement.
{"material": "TiRe", "structure_type": "space group Pm-3m", "space_group": "Pm-3m (221)", "method": "Plane-wave PAW DFT, on a perfect, fully ordered crystal. r²SCAN, PBEsol and RPBE each relaxed it at 0 K within its space group, and searched its primitive cell for a lower electronic or magnetic state. Each keeps its own lattice. The main method is r²SCAN, whose lattice and moments any further method takes, with no such search. Spin–orbit coupling is left out unless it's named. The values are thermal means at 295 K over the interpolated bands' Fermi surface, of both spins. ρλ is the resistivity times the mean free path if every state has the same path, and at equal specularity and reflection a lower one usually means that walls and grain boundaries cost less. Its mean is that of the mean conductivity. The ballistic conductance is per area of the named plane. Sheets are counted in the double-zone scheme where the space group sticks bands together. A separate HSE06 run did search for a lower state, and the doubts give its result. These values have no lab check of their own.", "conventional_cell_by_method": {"r²SCAN": {"a_A": 3.1036}, "PBEsol": {"a_A": 3.0836}, "RPBE": {"a_A": 3.1356}}, "primitive_cell_in_r²SCAN": {"vectors_A": [[3.1036, 0.0, 0.0], [0.0, 3.1036, 0.0], [0.0, 0.0, 3.1036]], "fractional_sites": [["Ti", 0.0, 0.0, 0.0], ["Re", 0.5, 0.5, 0.5]]}, "by_method": {"r²SCAN": {"rho_lambda_1e-16_ohm_m2": 6.27, "ballistic_conductance_1e15_S_m2": {"(001)": 1.22, "(110)": 1.18, "(111)": 1.19, "mean over all planes": 1.2}, "area_of_both_spins_per_A2": 48.8, "mean_speed_1e5_m_s": 7.74, "states_per_eV_and_atom": 0.715}, "PBEsol": {"rho_lambda_1e-16_ohm_m2": 6.18, "ballistic_conductance_1e15_S_m2": {"(001)": 1.24, "(110)": 1.2, "(111)": 1.21, "mean over all planes": 1.21}, "area_of_both_spins_per_A2": 49.5, "mean_speed_1e5_m_s": 7.93, "states_per_eV_and_atom": 0.651}, "RPBE": {"rho_lambda_1e-16_ohm_m2": 6.41, "ballistic_conductance_1e15_S_m2": {"(001)": 1.19, "(110)": 1.16, "(111)": 1.16, "mean over all planes": 1.17}, "area_of_both_spins_per_A2": 47.7, "mean_speed_1e5_m_s": 7.31, "states_per_eV_and_atom": 0.764}, "r²SCAN with spin–orbit coupling": {"rho_lambda_1e-16_ohm_m2": 6.66, "ballistic_conductance_1e15_S_m2": {"(001)": 1.17, "(110)": 1.1, "(111)": 1.11, "mean over all planes": 1.13}, "area_of_both_spins_per_A2": 45.9, "mean_speed_1e5_m_s": 7.41, "states_per_eV_and_atom": 0.647}, "LAK": {"rho_lambda_1e-16_ohm_m2": 6.2, "ballistic_conductance_1e15_S_m2": {"(001)": 1.24, "(110)": 1.2, "(111)": 1.2, "mean over all planes": 1.21}, "area_of_both_spins_per_A2": 49.3, "mean_speed_1e5_m_s": 7.34, "states_per_eV_and_atom": 0.78}, "TASK": {"rho_lambda_1e-16_ohm_m2": 6.24, "ballistic_conductance_1e15_S_m2": {"(001)": 1.22, "(110)": 1.19, "(111)": 1.19, "mean over all planes": 1.2}, "area_of_both_spins_per_A2": 49.0, "mean_speed_1e5_m_s": 8.12, "states_per_eV_and_atom": 0.685}, "HSE06": {"rho_lambda_1e-16_ohm_m2": 6.28, "ballistic_conductance_1e15_S_m2": {"(001)": 1.22, "(110)": 1.18, "(111)": 1.19, "mean over all planes": 1.19}, "area_of_both_spins_per_A2": 48.7, "mean_speed_1e5_m_s": 8.41, "states_per_eV_and_atom": 0.655}}, "mean_rho_lambda": {"range_across_methods_as_percent_of_their_mean": 7.6, "over_copper's_in_the_same_functional": {"r²SCAN": 0.953, "PBEsol": 0.947, "RPBE": 0.927, "r²SCAN with spin–orbit coupling": 1.01, "LAK": 0.94, "TASK": 0.95, "HSE06": 0.954}}, "sheets_in_r²SCAN_at_0_K_with_at_least_1_percent_of_the_area": [{"copies": 1, "form": "open", "percent_of_the_area": 36.0, "mean_speed_1e5_m_s": 8.43}, {"copies": 3, "form": "closed, around holes", "percent_of_the_area": 39.0, "mean_speed_1e5_m_s": 6.41}, {"copies": 3, "form": "closed, around holes", "percent_of_the_area": 23.0, "mean_speed_1e5_m_s": 9.77}, {"copies": 1, "form": "closed, around holes", "percent_of_the_area": 1.9, "mean_speed_1e5_m_s": 0.932}, {"copies": 1, "form": "closed, around holes", "percent_of_the_area": 1.2, "mean_speed_1e5_m_s": 1.16}], "percent_of_the_projected_states_within_0.1_eV_of_the_Fermi_level_in_r²SCAN": {"Ti s": 9, "Ti p": 4, "Ti d": 37, "Re s": 3, "Re p": 6, "Re d": 42}, "notes_on_the_results": {"doubts": ["In HSE06 the program warned of a possible lower state, with a gap or unpaired spins, though true metals can get that warning too. A search of the primitive cell found none."]}, "run_times": ["r²SCAN relaxation of the crystal, with a search for lower electronic states, in the DFT code (2 atoms): 40 s on 32 vCPUs (Intel Xeon).", "PBEsol relaxation of the crystal, with a search for lower electronic states, in the DFT code (2 atoms): 37 s on 32 vCPUs (Intel Xeon).", "RPBE relaxation of the crystal, with a search for lower electronic states, in the DFT code (2 atoms): 13 s on 32 vCPUs (AMD EPYC).", "r²SCAN Fermi surface, in the DFT code (2 atoms): 8 s on 16 vCPUs (Intel Xeon 6975P-C).", "PBEsol Fermi surface, in the DFT code (2 atoms): 8 s on 16 vCPUs (AMD EPYC 9755).", "RPBE Fermi surface, in the DFT code (2 atoms): 5 s on 16 vCPUs (Intel Xeon 6975P-C).", "r²SCAN with spin–orbit coupling Fermi surface, in the DFT code (2 atoms): 12 s on 16 vCPUs (AMD EPYC 9755).", "LAK Fermi surface, in the DFT code (2 atoms): 4 s on 16 vCPUs (AMD EPYC 9R45).", "TASK Fermi surface, in the DFT code (2 atoms): 4 s on 16 vCPUs (AMD EPYC 9R45).", "HSE06 Fermi surface, in the DFT code (2 atoms): 10 s on 16 vCPUs (AMD EPYC 9R45).", "HSE06 Fermi surface after a search for lower electronic states, in the DFT code (2 atoms): 43 s on 16 vCPUs (Intel Xeon 6975P-C)."]}